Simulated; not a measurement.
{"material": "Fd-3m MgSc₂S₄(100) on Fm-3m CaO(100)", "family": "junctions of semiconductors and insulators", "design": {"substrate": "CaO", "film": "MgSc2S4", "fit": 1}, "method": "One abrupt interface between two stoichiometric slabs in vacuum, at 0 K, with the film strained to the substrate. Indices are on the axes of each space group's standard setting. Each crystal was relaxed beforehand in r²SCAN+rVV10 in VASP. The learned potential PET-MAD ranked its faces and endings, and with D3 chose the arrangement, and but for magnetic metals and some other magnets set the film's thinning and inner displacements and each slab's far face, which DFT holds as they are. r²SCAN+rVV10 in our DFT code (PAW, 480 eV, dipole correction) relaxed up to 6 Å on each side of the interface, and the same atoms of each slab alone, for up to three pairs of endings. The values are those of the pair with the highest work of separation less the cost of its two cuts, which is the potential's less what the bare slabs gain in DFT. Band edges are those of the unstrained bulk crystals in HSE06, plus any spin–orbit shift from r²SCAN in VASP, lined up by the atoms' potentials in each slab's middle, and followed to the interface along any field there.", "check_against_measurements": {"summary": "The valence offsets were compared with published measurements on 103 pairs, whatever face was measured, and the conduction offsets on 40, many of them derived from measured gaps. They were 0.91 and 0.93 eV off (root mean square). Half of the valence offsets were within 0.38 eV, but 19 missed by over 1 eV, and the worst by 3.9 eV. Sorted afterwards, those with a face that is said to be made neutral by a partly filled plane, or with a warning of a field, did no better than predicting no change, and those with a gap of over 6 eV were about 1.2 eV off. The work and the dipole are unchecked. About a fifth of the library was added after this comparison: most of its magnets, ordered alloys and semimetals, every crystal of over 24 atoms, and those with Pr, Nd or a noble gas.", "properties": {"valence offset": {"bar": "missed, with a mean error in a change of 0.92 eV, against a bar of 0.35 and 1.76 for predicting no change", "least_change_taken_as_resolved": "0.95 eV"}, "conduction offset": {"bar": "missed, with a mean error in a change of 0.70 eV, against a bar of 0.35 and 1.42 for predicting no change", "least_change_taken_as_resolved": "0.95 eV"}}}, "known_limit": "Our DFT code often warns that a k-mesh, which is shifted off Γ, lacks the crystal's symmetry. For 107 bulk crystals with that warning, the HSE06 gaps were within 0.1 eV of VASP's. Its effect on the slabs is untested.", "warnings": ["Nothing tests how far the two crystals would react in time, or whether this interface could be grown. Other faces, endings or oxygen contents can give very different values."], "caution": "Some of these results are doubtful; see the notes after them.", "substrate": {"formula": "CaO", "space_group": "Fm-3m", "lattice_lengths_A": [4.793, 4.793, 4.793], "face": "(100)", "cells_in_the_ending": 1, "outer_planes_before_relaxing": "CaO, CaO at 2.4 Å", "on_the_relaxed_bare_face": "each element's outermost atom lies at a depth of 0.0 Å for Ca and 0.0 Å for O", "hse06_gap_eV": 5.31, "r2scan_rvv10_gap_without_spin_orbit_coupling_eV": 4.16, "spin_orbit_coupling_included": false, "bare_ionisation_energy_eV": 5.2, "bare_electron_affinity_eV": -0.12}, "film": {"formula": "MgSc2S4", "space_group": "Fd-3m", "lattice_lengths_A": [10.634, 10.634, 10.634], "face": "(100)", "cells_in_the_ending": 1, "outer_planes_before_relaxing": "ScS₂, Mg at 1.4 Å, Sc₂S₄ at 2.7 Å (the cut goes through a plane of Sc₂S₄, and leaves it partly filled, with ScS₂)", "on_the_relaxed_bare_face": "each element's outermost atom lies at a depth of 0.0 Å for S, 1.3 Å for Sc and 1.5 Å for Mg", "note": "The lattice lengths are the unstrained crystal's, and the bare levels the strained film's.", "hse06_gap_eV": 2.61, "r2scan_rvv10_gap_without_spin_orbit_coupling_eV": 1.96, "spin_orbit_coupling_included": false, "bare_ionisation_energy_eV": 7.74, "bare_electron_affinity_eV": 5.14}, "fit": "1 cell of MgSc₂S₄(100) on 5 of CaO(100), with [01-1] along [01-3], in 57.4 Å² and 129 atoms; the film is strained by +0.8% and +0.8% in the plane and −0.9% along its normal", "values": {"valence_offset_eV": 0.07, "conduction_offset_eV": -2.63, "work_of_separation_J_per_m2": 0.62, "shortest_distance_across_A": 1.96, "interface_dipole_eV": 2.62, "alignment": "between types I and II, as the two valence edges are nearly level"}, "standard_errors": {}, "definitions": {"valence_offset_eV": "The film's valence edge less the substrate's.", "conduction_offset_eV": "The film's conduction edge less the substrate's.", "work_of_separation_J_per_m2": "The energy to part the interface into two relaxed slabs, with the film still strained.", "shortest_distance_across_A": "The shortest distance between an atom of the substrate and one of the film.", "interface_dipole_eV": "How far joining raises the film's levels against the substrate's, from where a common vacuum level puts them."}, "search": ["the learned potential PET-MAD, with D3's dispersion, relaxed 32 placings, and has a work of separation of 0.70 J/m² for this one", "CaO ends, before relaxing and in one cell of its face, in CaO, CaO at 2.4 Å", "MgSc₂S₄ ends, before relaxing and in one cell of its face, in ScS₂, Mg at 1.4 Å, Sc₂S₄ at 2.7 Å (the cut goes through a plane of Sc₂S₄, and leaves it partly filled, with ScS₂)"], "other_endings": [], "bonding": "shortest distance across 1.96 Å (Sc–O, the film's atom first); contacts within 1.17 times their covalent radii and 0.7 Å of both atoms' shortest: Sc–O 1.7 per nm² at 1.96 Å, S–Ca 5.2 per nm² at 2.74–3.23 Å", "structure": {"cell_A": [[3.389, 6.778, 0.0], [-6.778, 3.389, 0.0], [0.0, 0.0, 51.2]], "symbols": "Ca O Ca O Ca O Ca O Ca O Ca O Ca O Ca O Ca O Ca O Ca O Ca O Ca O Ca O Ca O Ca O Ca O Ca O Ca O Ca O Ca O Ca O Ca O Ca O Ca O Ca O Ca O Ca O Ca O Ca O Ca O Ca O Ca O Ca O Ca O Ca O Ca O Ca O Ca O Ca O S Sc S Mg S S Sc Sc S S Mg S S Sc Sc S S Mg S S Sc Sc S S Mg S S Sc Sc S S Mg S S Sc Sc S S Mg S S Sc Sc S S Mg S Sc S", "substrate_atoms": 80, "positions_from_the_learned_potential_A": [[-1.69, 5.08, 6.58], [-3.39, 3.39, 6.61], [-3.39, 3.39, 8.94], [-1.7, 5.08, 8.95], [-1.69, 5.08, 11.34], [-3.39, 3.39, 11.34], [-3.39, 3.39, 13.73], [-1.69, 5.08, 13.73], [-1.69, 5.08, 16.13], [-3.39, 3.39, 16.13], [-3.39, 3.39, 18.53], [-1.69, 5.08, 18.53], [-1.7, 5.08, 20.88], [-3.35, 3.42, 20.91], [-3.5, 3.32, 23.58], [-1.55, 5.04, 24.0], [-1.69, 8.47, 6.58], [-3.39, 6.78, 6.61], [-3.39, 6.78, 8.94], [-1.7, 8.47, 8.95], [-1.69, 8.47, 11.34], [-3.39, 6.78, 11.34], [-3.39, 6.78, 13.73], [-1.69, 8.47, 13.73], [-1.69, 8.47, 16.13], [-3.39, 6.78, 16.13], [-3.39, 6.78, 18.53], [-1.69, 8.47, 18.53], [-1.69, 8.48, 20.93], [-3.35, 6.74, 20.93], [-3.47, 6.84, 23.38], [-1.75, 8.48, 23.17], [-5.08, 5.08, 6.58], [-3.39, 10.16, 6.61], [-3.39, 10.17, 8.94], [-5.08, 5.08, 8.95], [-5.08, 5.08, 11.34], [-6.78, 3.39, 11.34], [-6.78, 3.39, 13.73], [-5.08, 5.08, 13.73], [-5.08, 5.08, 16.13], [-6.78, 3.39, 16.13], [3.39, 6.78, 18.53], [-5.08, 5.08, 18.53], [-5.06, 5.06, 20.9], [3.37, 6.78, 20.88], [-6.77, 3.4, 23.29], [-5.09, 5.05, 23.11], [1.7, 5.08, 6.58], [-0.0, 3.39, 6.61], [0.0, 3.39, 8.94], [1.69, 5.08, 8.95], [1.69, 5.08, 11.34], [0.0, 3.39, 11.34], [0.0, 3.39, 13.73], [1.69, 5.08, 13.73], [1.69, 5.08, 16.13], [0.0, 3.39, 16.13], [0.0, 3.39, 18.53], [1.69, 5.08, 18.53], [1.7, 5.08, 20.92], [-0.03, 3.43, 20.93], [0.08, 3.31, 23.34], [1.7, 5.08, 23.21], [-1.69, 1.69, 6.58], [-0.0, 6.78, 6.61], [0.0, 6.78, 8.94], [-1.7, 1.69, 8.95], [-1.69, 1.69, 11.34], [0.0, 6.78, 11.34], [0.0, 6.78, 13.73], [-1.69, 1.69, 13.73], [-1.69, 1.69, 16.13], [0.0, 6.78, 16.13], [0.0, 6.78, 18.53], [-1.69, 1.69, 18.53], [-1.7, 1.72, 20.93], [-0.03, 6.75, 20.92], [0.1, 6.84, 23.34], [-1.65, 1.75, 23.2], [1.56, 4.68, 44.62], [-0.15, 5.53, 43.33], [-1.31, 7.6, 43.89], [-3.65, 7.17, 43.13], [-1.23, 3.48, 41.95], [0.75, 6.9, 41.39], [-3.9, 2.33, 41.87], [-0.26, 1.13, 41.41], [-2.97, 8.85, 41.43], [-4.56, 5.02, 41.74], [-0.32, 4.99, 40.15], [-0.07, 0.99, 38.96], [-3.74, 2.67, 39.19], [-4.4, 5.16, 39.07], [-2.78, 8.62, 38.95], [-2.07, 6.12, 38.93], [1.59, 4.23, 38.91], [-1.98, 1.79, 37.68], [-2.89, 8.46, 36.42], [-4.46, 5.29, 36.42], [1.41, 4.33, 36.36], [-1.98, 6.03, 36.36], [-1.08, 3.6, 36.3], [0.5, 6.76, 36.3], [-5.37, 3.49, 35.05], [-1.87, 5.96, 33.79], [1.3, 4.39, 33.79], [0.56, 6.87, 33.73], [-1.13, 3.48, 33.73], [-0.4, 1.0, 33.67], [-3.57, 2.58, 33.67], [-3.68, 6.87, 32.41], [-1.21, 3.34, 31.19], [0.63, 7.04, 31.07], [-3.69, 2.73, 31.11], [-0.27, 0.98, 31.09], [-2.77, 8.73, 31.1], [-4.61, 5.14, 30.99], [-0.19, 5.04, 29.89], [-0.15, 0.88, 28.45], [-3.8, 2.77, 28.6], [-4.49, 5.32, 28.35], [-2.79, 8.58, 28.64], [-2.0, 6.08, 28.58], [1.54, 4.51, 28.24], [0.81, 7.41, 28.02], [-4.09, 5.39, 25.91], [-1.66, 5.5, 25.94], [-0.34, 7.52, 25.92]], "relaxed_positions_A": [[-1.69, 5.08, 6.58], [-3.39, 3.39, 6.61], [-3.39, 3.39, 8.94], [-1.7, 5.08, 8.95], [-1.69, 5.08, 11.34], [-3.39, 3.39, 11.34], [-3.39, 3.39, 13.73], [-1.69, 5.08, 13.73], [-1.69, 5.08, 16.13], [-3.39, 3.39, 16.13], [-3.39, 3.39, 18.53], [-1.69, 5.08, 18.53], [-1.7, 5.08, 20.86], [-3.36, 3.42, 20.94], [-3.51, 3.31, 23.53], [-1.54, 5.04, 24.05], [-1.69, 8.47, 6.58], [-3.39, 6.78, 6.61], [-3.39, 6.78, 8.94], [-1.7, 8.47, 8.95], [-1.69, 8.47, 11.34], [-3.39, 6.78, 11.34], [-3.39, 6.78, 13.73], [-1.69, 8.47, 13.73], [-1.69, 8.47, 16.13], [-3.39, 6.78, 16.13], [-3.39, 6.78, 18.53], [-1.69, 8.47, 18.53], [-1.69, 8.48, 20.93], [-3.36, 6.74, 20.95], [-3.48, 6.85, 23.36], [-1.76, 8.48, 23.17], [-5.08, 5.08, 6.58], [-3.39, 10.16, 6.61], [-3.39, 10.17, 8.94], [-5.08, 5.08, 8.95], [-5.08, 5.08, 11.34], [-6.78, 3.39, 11.34], [-6.78, 3.39, 13.73], [-5.08, 5.08, 13.73], [-5.08, 5.08, 16.13], [-6.78, 3.39, 16.13], [3.39, 6.78, 18.53], [-5.08, 5.08, 18.53], [-5.07, 5.06, 20.9], [3.37, 6.78, 20.89], [-6.78, 3.4, 23.27], [-5.11, 5.06, 23.12], [1.7, 5.08, 6.58], [-0.0, 3.39, 6.61], [0.0, 3.39, 8.94], [1.69, 5.08, 8.95], [1.69, 5.08, 11.34], [0.0, 3.39, 11.34], [0.0, 3.39, 13.73], [1.69, 5.08, 13.73], [1.69, 5.08, 16.13], [0.0, 3.39, 16.13], [0.0, 3.39, 18.53], [1.69, 5.08, 18.53], [1.69, 5.08, 20.91], [-0.03, 3.43, 20.94], [0.06, 3.31, 23.32], [1.69, 5.08, 23.21], [-1.69, 1.69, 6.58], [-0.0, 6.78, 6.61], [0.0, 6.78, 8.94], [-1.7, 1.69, 8.95], [-1.69, 1.69, 11.34], [0.0, 6.78, 11.34], [0.0, 6.78, 13.73], [-1.69, 1.69, 13.73], [-1.69, 1.69, 16.13], [0.0, 6.78, 16.13], [0.0, 6.78, 18.53], [-1.69, 1.69, 18.53], [-1.7, 1.72, 20.93], [-0.03, 6.75, 20.94], [0.1, 6.83, 23.34], [-1.67, 1.74, 23.21], [1.59, 4.68, 44.7], [-0.11, 5.52, 43.41], [-1.28, 7.59, 43.97], [-3.62, 7.17, 43.21], [-1.2, 3.48, 42.03], [0.78, 6.89, 41.47], [-3.87, 2.33, 41.94], [-0.23, 1.12, 41.48], [-2.94, 8.85, 41.5], [-4.53, 5.02, 41.81], [-0.29, 4.99, 40.22], [-0.04, 0.99, 39.03], [-3.71, 2.66, 39.27], [-4.37, 5.15, 39.14], [-2.75, 8.62, 39.03], [-2.03, 6.12, 39.0], [1.62, 4.22, 38.99], [-1.95, 1.78, 37.76], [-2.86, 8.45, 36.5], [-4.43, 5.29, 36.5], [1.44, 4.33, 36.44], [-1.95, 6.02, 36.44], [-1.04, 3.59, 36.38], [0.53, 6.76, 36.38], [-5.34, 3.48, 35.12], [-1.84, 5.96, 33.86], [1.33, 4.39, 33.86], [0.59, 6.87, 33.8], [-1.1, 3.48, 33.8], [-0.37, 1.0, 33.74], [-3.53, 2.57, 33.74], [-3.64, 6.87, 32.49], [-1.17, 3.35, 31.26], [0.66, 7.03, 31.17], [-3.66, 2.73, 31.18], [-0.24, 0.98, 31.14], [-2.74, 8.72, 31.16], [-4.58, 5.13, 31.06], [-0.15, 5.05, 29.94], [-0.12, 0.88, 28.51], [-3.76, 2.77, 28.68], [-4.45, 5.32, 28.38], [-2.74, 8.56, 28.69], [-1.97, 6.08, 28.62], [1.59, 4.5, 28.32], [0.85, 7.44, 27.98], [-4.09, 5.34, 25.96], [-1.66, 5.5, 25.95], [-0.37, 7.55, 25.94]], "largest_force_eV_per_A": 0.06}, "notes_on_the_results": {"warnings": ["MgSc₂S₄'s bare levels, and so the dipole, are those of its partly filled plane, and may be far from a real surface's. So may the line-up, where the crystals hardly bond.", "The joined cell has rearranged, moving an atom of Mg in MgSc₂S₄ by 1.5 Å, and another search could end elsewhere.", "Alone, the slab of MgSc₂S₄ has rearranged, moving an atom of S by 2.1 Å. Its bare levels are that slab's, and the work is measured against it."]}, "run_times": ["structure search with the learned potential PET-MAD and D3 (129 atoms): 188 s on 16 vCPUs (AMD EPYC).", "r²SCAN+rVV10 potentials and edges of a bulk crystal in our DFT code, 2 runs (2 to 14 atoms): 4 to 10 s each on 16 vCPUs (AMD EPYC).", "HSE06 band edges of a bulk crystal in our DFT code, 2 runs (2 to 14 atoms): 9 to 12 s each on 16 vCPUs (AMD EPYC).", "r²SCAN+rVV10 relaxation of a slab in our DFT code, 3 runs (49 to 129 atoms): 39 to 572 s each on 16 vCPUs (AMD EPYC, Intel Xeon).", "r²SCAN+rVV10 single point of a slab in our DFT code, 3 runs (49 to 129 atoms): 41 to 543 s each on 16 vCPUs (AMD EPYC, Intel Xeon)."]}